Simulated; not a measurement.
{"material": "amorphous As₂₂Si₁₉S₅₉", "family": "chalcogenide glasses", "design": {"Ge": 0, "As": 22, "Sb": 0, "Si": 19, "Ga": 0, "chalcogens": {"S": 100}}, "nominal_atomic_percent": {"As": 22, "Si": 19, "S": 59.0}, "method": "One small cell of this glass, which a learned potential quenched from the melt. r²SCAN-D3 in the DFT code relaxed the atoms without spin, in a cell whose volume the potential had set, and HSE06 was run on the result. A gap lies between a cell's highest filled and lowest empty levels at Γ. The gap without tail states leaves about four orbitals per hundred atoms out of each band. The formation energy is from the elements' crystals, with no correction. The quench is many orders of magnitude faster than any real melt's, and the glass has no hydrogen or pores, so a deposited film may be denser or lighter. This composition may crystallise or unmix when it is really melted. In tests r²SCAN-D3 lowered the potential's resting cells by 20 to 75 meV/atom, so the potential's structures are approximate.", "check_against_measurements": "None of these values has been checked against measurements.", "atoms_in_the_cell": {"As": 18, "S": 48, "Si": 15}, "shows_crystalline_order": false, "formation_energy_ev_per_atom": -0.4, "r2scan_gap_ev": 2.262, "r2scan_gap_without_tail_states_ev": 2.67, "hse06_gap_ev": 2.863, "hse06_gap_without_tail_states_ev": 3.287, "relaxation": {"converged": true, "steps": 27, "energy_change_ev": -0.857, "largest_force_left_ev_per_angstrom": 0.055}, "structure_from_the_learned_potential": {"cubic_cell_side_angstrom": 13.493, "positions_angstrom": {"As": [[1.247, 2.724, 13.33], [8.131, 0.396, 4.483], [12.116, 0.405, 9.164], [4.045, 12.336, 10.837], [3.394, 7.648, 12.369], [8.3, 6.0, 6.151], [11.761, 8.447, 6.231], [13.028, 4.001, 1.224], [8.427, 10.687, 9.874], [6.215, 13.34, 11.62], [1.258, 3.704, 3.018], [12.014, 8.347, 3.742], [0.356, 8.823, 11.485], [1.004, 1.325, 3.681], [2.001, 3.442, 9.586], [8.612, 7.195, 3.938], [5.053, 1.877, 10.645], [12.181, 10.899, 6.785]], "S": [[10.01, 8.136, 11.28], [3.998, 4.528, 9.207], [10.051, 9.326, 1.131], [2.763, 2.933, 1.521], [7.184, 9.287, 13.109], [6.201, 1.198, 5.373], [8.942, 12.434, 13.433], [9.228, 2.445, 10.898], [10.644, 3.739, 8.276], [8.14, 5.59, 9.956], [7.062, 2.904, 8.193], [1.751, 2.456, 7.507], [12.677, 1.29, 5.026], [5.306, 6.882, 11.383], [7.938, 12.66, 8.831], [7.982, 1.338, 2.409], [11.96, 12.533, 2.395], [5.596, 0.13, 0.286], [2.435, 5.568, 12.239], [8.968, 9.244, 4.834], [6.345, 10.836, 6.377], [8.779, 6.088, 13.445], [9.328, 9.566, 8.115], [5.233, 3.447, 12.296], [0.614, 0.544, 0.116], [2.406, 8.58, 10.558], [6.742, 7.463, 6.921], [11.195, 12.492, 10.701], [4.388, 12.616, 8.586], [10.726, 6.479, 3.603], [10.621, 12.011, 5.548], [0.503, 7.207, 3.483], [6.82, 4.577, 5.192], [0.379, 8.008, 6.823], [0.291, 11.415, 5.241], [0.647, 5.156, 9.047], [12.885, 4.726, 5.836], [9.347, 2.053, 5.519], [0.524, 10.968, 12.239], [11.506, 5.039, 11.442], [12.746, 2.019, 10.659], [0.598, 12.769, 9.15], [3.109, 0.878, 11.232], [12.773, 9.523, 9.599], [7.27, 11.346, 2.474], [6.295, 9.898, 9.755], [2.487, 5.579, 5.967], [11.562, 2.361, 1.656]], "Si": [[6.187, 11.524, 8.399], [9.605, 6.048, 11.461], [7.804, 9.278, 6.639], [4.254, 5.047, 11.255], [8.742, 3.669, 9.214], [11.097, 3.274, 10.328], [8.364, 10.577, 0.818], [7.441, 2.758, 6.082], [0.62, 6.442, 5.432], [9.01, 8.195, 13.153], [13.03, 11.446, 10.425], [1.092, 4.412, 7.102], [12.999, 0.827, 1.895], [7.421, 13.122, 1.293], [12.297, 12.743, 4.492]]}}, "structure_relaxed_by_dft": {"cubic_cell_side_angstrom": 13.493, "positions_angstrom": {"As": [[0.624, 2.539, 13.406], [8.108, 0.368, 4.456], [12.023, 0.371, 8.776], [4.154, 12.287, 10.79], [3.241, 7.438, 13.077], [8.239, 5.95, 5.77], [11.548, 8.128, 6.116], [13.159, 4.119, 1.681], [8.346, 10.596, 9.74], [6.28, 13.474, 11.509], [1.563, 3.248, 3.116], [11.929, 8.33, 3.662], [0.725, 9.217, 11.849], [0.863, 0.977, 3.642], [2.325, 3.768, 9.61], [8.557, 7.206, 3.632], [4.867, 1.889, 10.692], [12.195, 10.443, 6.792]], "S": [[10.253, 8.009, 11.207], [4.192, 5.122, 9.635], [10.272, 9.511, 0.93], [2.386, 2.128, 1.284], [7.41, 9.404, 12.941], [6.177, 1.132, 5.466], [9.01, 12.645, 13.32], [9.337, 2.166, 10.458], [10.616, 4.108, 8.204], [8.091, 5.46, 10.231], [6.986, 3.311, 8.022], [2.526, 2.851, 7.515], [12.932, 1.065, 5.497], [5.319, 6.724, 12.514], [7.85, 12.557, 8.682], [7.83, 1.382, 2.407], [11.14, 12.939, 2.978], [5.58, 0.013, 0.187], [2.367, 5.362, 12.633], [8.942, 9.206, 4.673], [6.219, 10.709, 6.218], [8.92, 6.208, 0.043], [9.151, 9.341, 8.004], [5.197, 3.232, 12.474], [12.789, 0.743, 0.21], [2.801, 8.627, 11.189], [6.583, 7.351, 6.498], [11.272, 12.347, 10.323], [4.312, 12.609, 8.471], [10.672, 6.45, 3.262], [10.597, 12.02, 6.283], [0.483, 7.398, 3.371], [6.903, 4.428, 4.762], [0.205, 7.879, 6.811], [13.442, 11.091, 4.998], [0.864, 5.318, 8.853], [13.341, 4.623, 5.589], [9.34, 1.967, 5.539], [0.812, 11.496, 12.047], [11.464, 4.752, 11.608], [12.876, 2.051, 10.143], [0.514, 12.772, 8.656], [2.991, 0.679, 11.252], [13.298, 9.445, 9.785], [7.4, 11.359, 2.342], [6.166, 9.927, 9.674], [2.775, 5.988, 5.853], [11.439, 2.96, 2.454]], "Si": [[6.066, 11.479, 8.216], [9.697, 5.964, 11.55], [7.687, 9.159, 6.445], [4.303, 5.018, 11.748], [8.734, 3.737, 9.127], [11.157, 3.249, 10.108], [8.553, 10.746, 0.663], [7.422, 2.754, 5.99], [0.801, 6.543, 5.283], [9.208, 8.258, 13.048], [13.238, 11.525, 10.207], [1.515, 4.618, 6.95], [12.389, 1.056, 2.274], [7.43, 13.185, 1.194], [12.057, 12.723, 4.913]]}}, "run_times": ["a learned potential's quench at 0.5 K/ps in LAMMPS, 4 melts to a run, 4 runs (400 atoms): 4,292 to 5,902 s each on 4 vCPUs (AMD EPYC, Intel Xeon).", "a learned potential's quench of 6 small cells in LAMMPS (80 atoms): 232 s on 4 vCPUs (AMD EPYC).", "r²SCAN-D3 relaxation, 6 runs (80 to 83 atoms): 85 to 315 s each on 16 vCPUs (AMD EPYC, Intel Xeon).", "r²SCAN-D3 single point, 6 runs (80 to 83 atoms): 12 to 29 s each on 16 vCPUs (Intel Xeon).", "HSE06 single point, 6 runs (80 to 83 atoms): 17 to 36 s each on 16 vCPUs (AMD EPYC, Intel Xeon)."]}